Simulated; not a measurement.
{"material": "P3₁21 Se(10-10) on F-43m CdS(111)A", "family": "junctions of semiconductors and insulators", "design": {"substrate": "CdS F-43m", "film": "Se", "fit": 1}, "method": "One abrupt interface between two stoichiometric slabs in vacuum, at 0 K, with the film strained to the substrate. Indices are on the axes of each space group's standard setting. Each crystal was relaxed beforehand in r²SCAN+rVV10 in VASP. The learned potential PET-MAD ranked its faces and endings, and with D3 chose the arrangement, and but for magnetic metals and some other magnets set the film's thinning and inner displacements and each slab's far face, which DFT holds as they are. r²SCAN+rVV10 in our DFT code (PAW, 480 eV, dipole correction) relaxed up to 6 Å on each side of the interface, and the same atoms of each slab alone, for up to three pairs of endings. The values are those of the pair with the highest work of separation less the cost of its two cuts, which is the potential's less what the bare slabs gain in DFT. Band edges are those of the unstrained bulk crystals in HSE06, plus any spin–orbit shift from r²SCAN in VASP, lined up by the atoms' potentials in each slab's middle, and followed to the interface along any field there.", "check_against_measurements": {"summary": "The valence offsets were compared with published measurements on 103 pairs, whatever face was measured, and the conduction offsets on 40, many of them derived from measured gaps. They were 0.91 and 0.93 eV off (root mean square). Half of the valence offsets were within 0.38 eV, but 19 missed by over 1 eV, and the worst by 3.9 eV. Sorted afterwards, those with a face that is said to be made neutral by a partly filled plane, or with a warning of a field, did no better than predicting no change, and those with a gap of over 6 eV were about 1.2 eV off. The work and the dipole are unchecked. About a fifth of the library was added after this comparison: most of its magnets, ordered alloys and semimetals, every crystal of over 24 atoms, and those with Pr, Nd or a noble gas.", "properties": {"valence offset": {"bar": "missed, with a mean error in a change of 0.92 eV, against a bar of 0.35 and 1.76 for predicting no change", "least_change_taken_as_resolved": "0.95 eV"}, "conduction offset": {"bar": "missed, with a mean error in a change of 0.70 eV, against a bar of 0.35 and 1.42 for predicting no change", "least_change_taken_as_resolved": "0.95 eV"}}}, "known_limit": "Our DFT code often warns that a k-mesh, which is shifted off Γ, lacks the crystal's symmetry. For 107 bulk crystals with that warning, the HSE06 gaps were within 0.1 eV of VASP's. Its effect on the slabs is untested.", "warnings": ["Nothing tests how far the two crystals would react in time, or whether this interface could be grown. Other faces, endings or oxygen contents can give very different values."], "caution": "Some of these results are doubtful; see the notes after them.", "substrate": {"formula": "CdS", "space_group": "F-43m", "lattice_lengths_A": [5.862, 5.862, 5.862], "face": "(111)A", "cells_in_the_ending": 4, "outer_planes_before_relaxing": "Cd₃, S₄ at 0.8 Å", "on_the_relaxed_bare_face": "each element's outermost atom lies at a depth of 0.0 Å for Cd and 0.1 Å for S", "hse06_gap_eV": 2.11, "r2scan_rvv10_gap_without_spin_orbit_coupling_eV": 1.5, "spin_orbit_coupling_included": true, "bare_ionisation_energy_eV": 5.9, "bare_electron_affinity_eV": 3.79}, "film": {"formula": "Se", "space_group": "P3_121", "lattice_lengths_A": [4.312, 4.312, 5.031], "face": "(10-10)", "cells_in_the_ending": 1, "outer_planes_before_relaxing": "Se, Se at 0.9 Å, Se at 1.7 Å", "note": "The lattice lengths are the unstrained crystal's, and the bare levels the strained film's.", "hse06_gap_eV": 1.57, "r2scan_rvv10_gap_without_spin_orbit_coupling_eV": 1.09, "spin_orbit_coupling_included": true, "bare_ionisation_energy_eV": 5.32, "bare_electron_affinity_eV": 3.74}, "fit": "6 cells of Se(10-10) on 8 of CdS(111)A, with [1-210] along [10-1], in 119.0 Å² and 220 atoms; the film is strained by −3.9% and −4.9% in the plane and +6.1% along its normal", "values": {"valence_offset_eV": 0.26, "conduction_offset_eV": -0.28, "work_of_separation_J_per_m2": 0.37, "shortest_distance_across_A": 2.95, "interface_dipole_eV": -0.33, "alignment": "straddling (type I), with the lower conduction edge in Se and the higher valence edge in Se"}, "standard_errors": {}, "definitions": {"valence_offset_eV": "The film's valence edge less the substrate's.", "conduction_offset_eV": "The film's conduction edge less the substrate's.", "work_of_separation_J_per_m2": "The energy to part the interface into two relaxed slabs, with the film still strained.", "shortest_distance_across_A": "The shortest distance between an atom of the substrate and one of the film.", "interface_dipole_eV": "How far joining raises the film's levels against the substrate's, from where a common vacuum level puts them."}, "search": ["the learned potential PET-MAD, with D3's dispersion, relaxed 32 placings of 2 pairs of endings, and has a work of separation of 0.40 J/m² for this one", "CdS(111)A is made neutral by a partly filled outer plane, and ends, before relaxing and in 4 cells of its face, in Cd₃, S₄ at 0.8 Å", "Se ends, before relaxing and in one cell of its face, in Se, Se at 0.9 Å, Se at 1.7 Å", "Se is chiral, and the search may have laid it in either hand"], "other_endings": ["in the same DFT with CdS ending in S, Cd₄ at 2.5 Å, which ranks 0.10 J/m² behind: valence offset +0.75 eV, conduction offset +0.21 eV, dipole −0.57 eV and work of separation 0.37 J/m², with a bare ionisation energy of 6.64 eV for CdS and Se–S nearest across (its joined cell's furthest atom, of S, moved 2.26 Å; less sure, for a rearranged joined cell, a rearranged bare slab and the start of a reaction or of mixing)"], "bonding": "shortest distance across 2.95 Å (Se–Cd, the film's atom first); contacts within 1.17 times their covalent radii and 0.7 Å of both atoms' shortest: Se–Cd 1.7 per nm² at 2.95–3.08 Å", "structure": {"cell_A": [[8.29, 0.0, 0.0], [0.0, 14.359, 0.0], [0.0, 0.0, 60.48]], "symbols": "Cd S S S S Cd Cd Cd Cd S S S S Cd Cd Cd Cd S S S S Cd Cd Cd Cd S S S S Cd Cd Cd Cd S S S S Cd Cd Cd Cd S S S S Cd Cd Cd Cd S S S S Cd Cd Cd Cd S S S S Cd Cd Cd Cd S S S S Cd Cd Cd Cd S S S S Cd Cd Cd Cd S S S S Cd Cd Cd Cd S S S S Cd Cd Cd Cd S S S S Cd Cd Cd Cd S S S S Cd Cd Cd Se Se Se Se Se Se Se Se Se Se Se Se Se Se Se Se Se Se Se Se Se Se Se Se Se Se Se Se Se Se Se Se Se Se Se Se Se Se Se Se Se Se Se Se Se Se Se Se Se Se Se Se Se Se Se Se Se Se Se Se Se Se Se Se Se Se Se Se Se Se Se Se Se Se Se Se Se Se Se Se Se Se Se Se Se Se Se Se Se Se Se Se Se Se Se Se Se Se Se Se Se Se Se Se Se Se Se Se", "substrate_atoms": 112, "positions_from_the_learned_potential_A": [[6.21, 8.36, 7.21], [2.07, 5.98, 8.03], [4.05, 2.34, 8.18], [6.22, 6.07, 8.2], [0.08, 2.34, 8.2], [8.12, 14.25, 9.14], [6.21, 3.57, 8.83], [4.31, 14.26, 9.14], [2.07, 3.78, 9.13], [8.29, 14.36, 11.65], [6.22, 3.59, 11.44], [4.15, 14.36, 11.64], [2.07, 3.6, 11.64], [2.07, 1.2, 12.42], [8.29, 4.79, 12.42], [6.22, 1.2, 12.42], [4.15, 4.79, 12.42], [2.07, 1.2, 14.96], [8.29, 4.79, 14.96], [6.22, 1.2, 14.96], [4.15, 4.79, 14.96], [4.15, 2.39, 15.81], [2.07, 5.98, 15.81], [0.0, 2.39, 15.81], [6.22, 5.98, 15.81], [4.15, 2.39, 18.35], [2.07, 5.98, 18.35], [0.0, 2.39, 18.35], [6.22, 5.98, 18.35], [6.22, 3.59, 19.19], [0.0, 0.0, 19.19], [2.07, 3.59, 19.19], [4.15, 0.0, 19.19], [6.22, 3.59, 21.73], [0.0, 0.0, 21.73], [2.07, 3.59, 21.73], [4.15, 0.0, 21.73], [0.0, 4.79, 22.58], [2.07, 1.2, 22.58], [4.15, 4.79, 22.58], [6.22, 1.2, 22.58], [8.25, 4.77, 25.11], [2.06, 1.2, 25.1], [4.1, 4.79, 25.07], [6.23, 1.21, 25.1], [2.04, 5.98, 25.97], [4.14, 2.4, 25.9], [6.16, 5.97, 25.95], [0.01, 2.38, 26.04], [2.14, 6.13, 28.46], [4.18, 2.42, 28.45], [5.9, 6.11, 28.44], [0.03, 2.32, 28.56], [6.32, 3.73, 28.91], [4.2, 14.19, 28.65], [2.03, 3.71, 28.95], [2.06, 1.18, 7.21], [6.22, 13.16, 8.03], [8.2, 9.52, 8.18], [2.07, 13.25, 8.2], [4.23, 9.52, 8.2], [3.98, 7.07, 9.14], [2.06, 10.75, 8.83], [0.17, 7.08, 9.14], [6.21, 10.96, 9.13], [4.14, 7.18, 11.65], [2.07, 10.77, 11.44], [0.0, 7.18, 11.64], [6.22, 10.77, 11.64], [6.22, 8.38, 12.42], [4.15, 11.97, 12.42], [2.07, 8.38, 12.42], [0.0, 11.97, 12.42], [6.22, 8.38, 14.96], [4.15, 11.97, 14.96], [2.07, 8.38, 14.96], [0.0, 11.97, 14.96], [0.0, 9.57, 15.81], [6.22, 13.16, 15.81], [4.15, 9.57, 15.81], [2.07, 13.16, 15.81], [0.0, 9.57, 18.35], [6.22, 13.16, 18.35], [4.15, 9.57, 18.35], [2.07, 13.16, 18.35], [2.07, 10.77, 19.19], [4.15, 7.18, 19.19], [6.22, 10.77, 19.19], [0.0, 7.18, 19.19], [2.07, 10.77, 21.73], [4.15, 7.18, 21.73], [6.22, 10.77, 21.73], [0.0, 7.18, 21.73], [4.15, 11.97, 22.58], [6.22, 8.38, 22.58], [0.0, 11.97, 22.58], [2.07, 8.38, 22.58], [4.17, 11.94, 25.13], [6.24, 8.37, 25.09], [0.02, 11.94, 25.09], [2.11, 8.38, 25.1], [6.26, 13.16, 25.94], [0.03, 9.55, 25.91], [2.07, 13.16, 25.95], [4.18, 9.53, 26.04], [6.45, 13.27, 28.47], [0.05, 9.55, 28.47], [1.93, 13.25, 28.47], [4.21, 9.39, 28.56], [2.24, 10.84, 28.84], [8.16, 7.01, 28.74], [6.16, 10.86, 28.87], [5.3, 6.75, 53.27], [3.84, 8.38, 52.44], [5.3, 9.98, 51.49], [3.25, 6.98, 49.18], [5.93, 8.61, 48.3], [3.28, 10.22, 47.4], [5.36, 7.0, 45.22], [3.86, 8.61, 44.34], [5.36, 10.22, 43.44], [3.29, 7.0, 41.26], [5.93, 8.61, 40.37], [3.28, 10.22, 39.47], [5.36, 7.0, 37.29], [3.85, 8.62, 36.44], [5.28, 10.25, 35.5], [3.4, 7.27, 33.35], [6.04, 8.83, 32.34], [3.33, 10.61, 31.66], [5.3, 11.54, 53.27], [3.84, 13.17, 52.44], [5.3, 0.41, 51.49], [3.25, 11.77, 49.18], [5.93, 13.4, 48.3], [3.28, 0.64, 47.4], [5.36, 11.79, 45.22], [3.86, 13.4, 44.34], [5.36, 0.64, 43.44], [3.29, 11.79, 41.26], [5.93, 13.4, 40.37], [3.28, 0.64, 39.47], [5.36, 11.79, 37.29], [3.9, 13.43, 36.43], [5.38, 0.67, 35.52], [2.94, 12.23, 33.36], [5.67, 13.68, 32.16], [2.82, 0.79, 31.06], [5.3, 1.96, 53.27], [3.84, 3.6, 52.44], [5.3, 5.2, 51.49], [3.25, 2.2, 49.18], [5.93, 3.83, 48.3], [3.28, 5.43, 47.4], [5.36, 2.21, 45.22], [3.86, 3.83, 44.34], [5.36, 5.43, 43.44], [3.29, 2.21, 41.26], [5.93, 3.83, 40.37], [3.28, 5.43, 39.47], [5.36, 2.21, 37.29], [3.87, 3.81, 36.36], [5.34, 5.44, 35.51], [3.71, 2.27, 32.68], [6.37, 4.07, 31.93], [3.72, 5.91, 31.44], [1.16, 6.75, 53.27], [7.98, 8.38, 52.44], [1.16, 9.98, 51.49], [7.4, 6.98, 49.18], [1.78, 8.61, 48.3], [7.43, 10.22, 47.4], [1.21, 7.0, 45.22], [8.0, 8.61, 44.34], [1.21, 10.22, 43.44], [7.43, 7.0, 41.26], [1.78, 8.61, 40.37], [7.43, 10.22, 39.47], [1.21, 7.0, 37.29], [8.0, 8.62, 36.44], [1.14, 10.25, 35.5], [7.5, 7.29, 33.38], [1.93, 8.85, 32.39], [7.46, 10.58, 31.6], [1.16, 11.54, 53.27], [7.98, 13.17, 52.44], [1.16, 0.41, 51.49], [7.4, 11.77, 49.18], [1.78, 13.4, 48.3], [7.43, 0.64, 47.4], [1.21, 11.79, 45.22], [8.0, 13.4, 44.34], [1.21, 0.64, 43.44], [7.43, 11.79, 41.26], [1.78, 13.4, 40.37], [7.43, 0.64, 39.47], [1.21, 11.79, 37.29], [8.05, 13.43, 36.41], [1.23, 0.68, 35.51], [7.08, 12.2, 33.3], [1.41, 13.65, 32.25], [7.15, 0.7, 30.88], [1.16, 1.96, 53.27], [7.98, 3.6, 52.44], [1.16, 5.2, 51.49], [7.4, 2.2, 49.18], [1.78, 3.83, 48.3], [7.43, 5.43, 47.4], [1.21, 2.21, 45.22], [8.0, 3.83, 44.34], [1.21, 5.43, 43.44], [7.43, 2.21, 41.26], [1.78, 3.83, 40.37], [7.43, 5.43, 39.47], [1.21, 2.21, 37.29], [8.01, 3.81, 36.36], [1.19, 5.45, 35.5], [7.72, 2.24, 32.61], [2.32, 4.11, 32.01], [7.97, 5.82, 31.59]], "relaxed_positions_A": [[6.21, 8.36, 7.21], [2.07, 5.98, 8.03], [4.05, 2.34, 8.18], [6.22, 6.07, 8.2], [0.08, 2.34, 8.2], [8.12, 14.25, 9.14], [6.21, 3.57, 8.83], [4.31, 14.26, 9.14], [2.07, 3.78, 9.13], [8.29, 14.36, 11.65], [6.22, 3.59, 11.44], [4.15, 14.36, 11.64], [2.07, 3.6, 11.64], [2.07, 1.2, 12.42], [8.29, 4.79, 12.42], [6.22, 1.2, 12.42], [4.15, 4.79, 12.42], [2.07, 1.2, 14.96], [8.29, 4.79, 14.96], [6.22, 1.2, 14.96], [4.15, 4.79, 14.96], [4.15, 2.39, 15.81], [2.07, 5.98, 15.81], [0.0, 2.39, 15.81], [6.22, 5.98, 15.81], [4.15, 2.39, 18.35], [2.07, 5.98, 18.35], [0.0, 2.39, 18.35], [6.22, 5.98, 18.35], [6.22, 3.59, 19.19], [0.0, 0.0, 19.19], [2.07, 3.59, 19.19], [4.15, 0.0, 19.19], [6.22, 3.59, 21.73], [0.0, 0.0, 21.73], [2.07, 3.59, 21.73], [4.15, 0.0, 21.73], [0.0, 4.79, 22.58], [2.07, 1.2, 22.58], [4.15, 4.79, 22.58], [6.22, 1.2, 22.58], [8.25, 4.77, 25.13], [2.06, 1.2, 25.11], [4.1, 4.79, 25.09], [6.23, 1.21, 25.11], [2.04, 5.98, 25.97], [4.14, 2.41, 25.89], [6.16, 5.97, 25.95], [0.0, 2.38, 26.03], [2.16, 6.13, 28.48], [4.18, 2.41, 28.47], [5.9, 6.12, 28.46], [0.02, 2.32, 28.57], [6.32, 3.73, 28.88], [4.22, 14.18, 28.62], [2.02, 3.7, 28.92], [2.06, 1.18, 7.21], [6.22, 13.16, 8.03], [8.2, 9.52, 8.18], [2.07, 13.25, 8.2], [4.23, 9.52, 8.2], [3.98, 7.07, 9.14], [2.06, 10.75, 8.83], [0.17, 7.08, 9.14], [6.21, 10.96, 9.13], [4.14, 7.18, 11.65], [2.07, 10.77, 11.44], [0.0, 7.18, 11.64], [6.22, 10.77, 11.64], [6.22, 8.38, 12.42], [4.15, 11.97, 12.42], [2.07, 8.38, 12.42], [0.0, 11.97, 12.42], [6.22, 8.38, 14.96], [4.15, 11.97, 14.96], [2.07, 8.38, 14.96], [0.0, 11.97, 14.96], [0.0, 9.57, 15.81], [6.22, 13.16, 15.81], [4.15, 9.57, 15.81], [2.07, 13.16, 15.81], [0.0, 9.57, 18.35], [6.22, 13.16, 18.35], [4.15, 9.57, 18.35], [2.07, 13.16, 18.35], [2.07, 10.77, 19.19], [4.15, 7.18, 19.19], [6.22, 10.77, 19.19], [0.0, 7.18, 19.19], [2.07, 10.77, 21.73], [4.15, 7.18, 21.73], [6.22, 10.77, 21.73], [0.0, 7.18, 21.73], [4.15, 11.97, 22.58], [6.22, 8.38, 22.58], [0.0, 11.97, 22.58], [2.07, 8.38, 22.58], [4.17, 11.95, 25.15], [6.23, 8.38, 25.11], [0.03, 11.94, 25.1], [2.1, 8.38, 25.11], [6.27, 13.17, 25.91], [0.02, 9.55, 25.91], [2.07, 13.17, 25.95], [4.17, 9.53, 26.03], [6.47, 13.27, 28.46], [0.04, 9.56, 28.5], [1.93, 13.27, 28.49], [4.2, 9.38, 28.58], [2.22, 10.85, 28.79], [8.17, 7.01, 28.72], [6.14, 10.86, 28.82], [5.32, 6.75, 53.25], [3.85, 8.38, 52.42], [5.32, 9.99, 51.47], [3.27, 6.98, 49.16], [5.94, 8.61, 48.28], [3.3, 10.22, 47.38], [5.37, 7.0, 45.2], [3.87, 8.61, 44.32], [5.37, 10.22, 43.42], [3.3, 7.0, 41.24], [5.94, 8.61, 40.35], [3.3, 10.22, 39.46], [5.37, 7.0, 37.27], [3.86, 8.63, 36.44], [5.3, 10.26, 35.46], [3.41, 7.27, 33.36], [6.04, 8.83, 32.35], [3.33, 10.61, 31.65], [5.32, 11.54, 53.25], [3.85, 13.17, 52.42], [5.32, 0.41, 51.47], [3.27, 11.77, 49.16], [5.94, 13.4, 48.28], [3.3, 0.65, 47.38], [5.37, 11.79, 45.2], [3.87, 13.4, 44.32], [5.37, 0.65, 43.42], [3.3, 11.79, 41.24], [5.94, 13.4, 40.35], [3.3, 0.65, 39.46], [5.37, 11.79, 37.27], [3.9, 13.44, 36.43], [5.37, 0.69, 35.49], [2.99, 12.2, 33.39], [5.68, 13.67, 32.19], [2.86, 0.76, 31.06], [5.32, 1.97, 53.25], [3.85, 3.6, 52.42], [5.32, 5.2, 51.47], [3.27, 2.2, 49.16], [5.94, 3.83, 48.28], [3.3, 5.43, 47.38], [5.37, 2.22, 45.2], [3.87, 3.83, 44.32], [5.37, 5.43, 43.42], [3.3, 2.22, 41.24], [5.94, 3.83, 40.35], [3.3, 5.43, 39.46], [5.37, 2.22, 37.27], [3.87, 3.82, 36.36], [5.36, 5.46, 35.48], [3.65, 2.26, 32.7], [6.33, 4.07, 31.97], [3.69, 5.9, 31.45], [1.17, 6.75, 53.25], [8.0, 8.38, 52.42], [1.17, 9.99, 51.47], [7.41, 6.98, 49.16], [1.8, 8.61, 48.28], [7.44, 10.22, 47.38], [1.23, 7.0, 45.2], [8.02, 8.61, 44.32], [1.23, 10.22, 43.42], [7.45, 7.0, 41.24], [1.8, 8.61, 40.35], [7.44, 10.22, 39.46], [1.23, 7.0, 37.27], [8.0, 8.63, 36.44], [1.16, 10.26, 35.46], [7.5, 7.28, 33.38], [1.92, 8.85, 32.4], [7.47, 10.58, 31.6], [1.17, 11.54, 53.25], [8.0, 13.17, 52.42], [1.17, 0.41, 51.47], [7.41, 11.77, 49.16], [1.8, 13.4, 48.28], [7.44, 0.65, 47.38], [1.23, 11.79, 45.2], [8.02, 13.4, 44.32], [1.23, 0.65, 43.42], [7.45, 11.79, 41.24], [1.8, 13.4, 40.35], [7.44, 0.65, 39.46], [1.23, 11.79, 37.27], [8.04, 13.44, 36.41], [1.23, 0.7, 35.48], [7.12, 12.18, 33.33], [1.46, 13.64, 32.31], [7.17, 0.68, 30.89], [1.17, 1.97, 53.25], [8.0, 3.6, 52.42], [1.17, 5.2, 51.47], [7.41, 2.2, 49.16], [1.8, 3.83, 48.28], [7.44, 5.43, 47.38], [1.23, 2.22, 45.2], [8.02, 3.83, 44.32], [1.23, 5.43, 43.42], [7.45, 2.22, 41.24], [1.8, 3.83, 40.35], [7.44, 5.43, 39.46], [1.23, 2.22, 37.27], [8.02, 3.82, 36.36], [1.21, 5.46, 35.47], [7.7, 2.23, 32.63], [2.26, 4.1, 32.04], [7.93, 5.82, 31.59]], "largest_force_eV_per_A": 0.073}, "notes_on_the_results": {"warnings": ["CdS's bare levels, and so the dipole, are those of its partly filled plane, and may be far from a real surface's. So may the line-up, where the crystals hardly bond."]}, "run_times": ["structure search with the learned potential PET-MAD and D3 (220 atoms): 485 s on 16 vCPUs (AMD EPYC).", "r²SCAN+rVV10 potentials and edges of a bulk crystal in our DFT code, 2 runs (2 to 3 atoms): 13 to 14 s each on 16 vCPUs (Intel Xeon).", "HSE06 band edges of a bulk crystal in our DFT code, 2 runs (2 to 3 atoms): 7 to 12 s each on 16 vCPUs (AMD EPYC, Intel Xeon).", "r²SCAN+rVV10 relaxation of a slab in our DFT code, 5 runs (108 to 220 atoms): 97 to 1,407 s each on 16 vCPUs (AMD EPYC).", "r²SCAN+rVV10 single point of a slab in our DFT code, 2 runs (220 atoms): 244 s each on 60 vCPUs (AMD EPYC).", "r²SCAN+rVV10 single point of a slab in our DFT code, 3 runs (108 to 112 atoms): 84 to 169 s each on 16 vCPUs (AMD EPYC)."]}